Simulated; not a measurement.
{"property": "nucleation of a metal on a surface: a small cluster", "metal": "Pt", "atoms": 3, "substrate": "bare InP(110)", "series": ["Pt clusters on bare InP(110), by the number of atoms", "Clusters of 3 atoms on bare InP(110), by the metal", "Clusters of 3 Pt atoms, by the substrate"], "slab": "The slab was cut from the bulk crystal, with 5 atomic layers and a bare, relaxed back. The lowest 2 are held. Its cell has 60 atoms.", "method": "Plane-wave PAW DFT, with a dipole correction, a 2×2 k-mesh shifted off Γ and 0.03 eV of Gaussian smearing, from which the energies are extrapolated to none. r²SCAN+rVV10 (cutoff 570 eV) chose the structures. PBEsol (420 eV) and rev-vdW-DF2 (420 eV) relaxed those again wherever they give a value, with no wider search. All are on r²SCAN+rVV10's lattice. In the DFT code each final energy had a search for lower electronic states with collinear spins, which doesn't try every magnetic order. There is no spin–orbit, zero-point or thermal term, and no vibrations were calculated. The free atom is in each method's lowest state, which needn't be the real atom's.", "search": "The learned potentials PET-MAD-S v1.6.0 and PET-OMat-S v1.0.0 (with D3) and a third one relaxed 594 random, grown and altered starts, some of them as deep as the lone adatom, and any that split or came within 4.3 Å of its periodic image was dropped. r²SCAN+rVV10 at 450 eV on a 1×1 k-mesh shifted off Γ began to relax 16 of their low structures, and went on with 5, of which 4 had the full settings. A potential also chose some of the relaxations' steps, but every structure here ends on DFT's own forces (at most 0.06 eV/Å, or 0.08 in the other relaxed methods). The lone adatom was relaxed from a structure that another search had found.", "definitions": "On the learned potentials most of this metal's clusters break bonds of this surface, so flat and heaped ones aren't compared. The energies are of the lowest structure that was met by relaxing clusters onto the surface, and include any reaction, so the binding against free atoms is only a lower bound. A positive binding is a gain.", "known_errors": "This method missed our own marks against measurements. In r²SCAN+rVV10, dimers' binding on metals had a median error of 47% (0.09 eV; always guessing the measured median gives 34%), too strong in 6 of 14, with the right sign in 10 of 11 changes over 0.1 eV. Lone atoms' binding, nearly all on metals, had a median error of 26% (0.53 eV; always guessing the measured median gives 15%), too strong in 21 of 26, with the right sign in 48 of 62 changes over 0.1 eV. Whether the flat cluster of six is the lower gave the observed wetting in 50 of 59 pairs, and wrongly said 'wets' in 9 and 'does not wet' in 0, while guessing that metals alone are wetted gets 50. No nitride, silica or passivated face was among these. A search of twice the effort from another seed, on 5 random pairs of this sort, ended over 0.1 eV lower for 3 of 10 structures and as much higher for 1 (by at most 0.6 eV, or 4% of that one's binding against free atoms).", "doubts": ["Some of these results are doubtful; see the notes after them."], "energies_eV": {"binding per atom, against lone adatoms": {"r²SCAN+rVV10": 0.56, "PBEsol": 0.48, "rev-vdW-DF2": 0.39}, "energy per atom over the bulk metal": {"r²SCAN+rVV10": -0.1, "PBEsol": -0.27, "rev-vdW-DF2": -0.26}, "binding per atom, against free atoms": {"r²SCAN+rVV10": 6.21, "PBEsol": 6.68, "rev-vdW-DF2": 6.16}}, "agreement_on_the_sign": {"binding per atom, against lone adatoms": "all 3 methods agree"}, "structures_in_r²SCAN+rVV10": {"surface_cell_ang": [[12.49, 0.0], [0.0, 11.77]], "lowest": {"shape": "planar", "distances_between_neighbours_ang": [2.7, 2.71], "each_atom's_nearest_in_the_slab_ang": ["P 2.29, P 2.30, P 2.31", "P 2.32, P 2.34, P 2.53, In 2.58", "P 2.30, P 2.31, P 2.32"], "heights_over_the_clean_slab's_highest_atom_but_H_ang": [-0.57, -1.48, -0.59], "slab_bonds_parted": {"In–P": 4}, "largest_move_of_a_slab_atom_but_H_ang": 2.99, "bader_charge_e": -1.31, "atoms'_Hirshfeld_moments_muB": [0.0, 0.0, 0.0], "moment_of_the_cell_muB": 0.0, "highest_filled_and_lowest_empty_level_on_the_mesh_from_the_vacuum_eV": [-4.9, -3.85], "binding_within_the_cluster_lifted_off_and_frozen_eV": 4.99, "binding_of_that_frozen_cluster_to_the_slab_eV": 13.65, "distance_to_its_periodic_image_ang": 8.2, "atoms_from_its_middle_ang": ["Pt -2.15 0.41 0.31", "Pt 0.02 -0.93 -0.60", "Pt 2.12 0.52 0.29"], "nearest_slab_atoms_ang": ["P -2.17 -1.22 -1.31", "P -4.01 1.61 0.96", "P 2.26 -1.22 -1.22", "P -0.03 1.28 0.64", "P 4.18 1.49 0.75", "In 0.14 -3.40 -1.34", "In 2.24 3.07 1.59", "In -1.26 -1.77 1.96"]}}, "lone_adatom": {"binding_against_the_free_atom_eV": {"r²SCAN+rVV10": 5.65, "PBEsol": 6.21, "rev-vdW-DF2": 5.78}, "in_r²SCAN+rVV10": {"each_atom's_nearest_in_the_slab_ang": ["P 2.26, P 2.27, P 2.27"], "heights_over_the_clean_slab's_highest_atom_but_H_ang": [-0.62], "slab_bonds_parted": {"In–P": 2}, "largest_move_of_a_slab_atom_but_H_ang": 2.9, "bader_charge_e": -0.49, "atoms'_Hirshfeld_moments_muB": [0.0], "moment_of_the_cell_muB": 0.0, "highest_filled_and_lowest_empty_level_on_the_mesh_from_the_vacuum_eV": [-4.93, -3.9]}}, "free_atom's_unpaired_electrons": {"r²SCAN+rVV10": 2.0, "PBEsol": 2.0, "rev-vdW-DF2": 2.0, "HSE06+D3(BJ)": 2.0}, "bulk_metal_cohesive_energy_eV": {"r²SCAN+rVV10": 6.11, "PBEsol": 6.41, "rev-vdW-DF2": 5.9}, "clean_slab_in_r²SCAN+rVV10": {"band_edges_from_the_vacuum_on_a_2x2_mesh_through_Gamma_eV": [-5.41, -4.07]}, "other_runs": "Those of the lone adatom, the clean slab and the other references are in this pair's record of two atoms, and each smaller cluster's in its own.", "notes_on_the_results": {"doubts": ["The lone adatom lies 0.6 Å below the slab's highest atom but H, and so in the surface or a hollow of it.", "Under the lowest cluster of 2, a slab atom over 4.5 Å away moved by 0.6 Å, so its energy may include a change of the surface itself.", "An atom of the lowest cluster of 2 lies 1.0 Å below the slab's highest atom but H, and so in the surface or a hollow of it.", "Under the lowest cluster, a slab atom over 4.5 Å away moved by 0.5 Å, so its energy may include a change of the surface itself.", "An atom of the lowest cluster lies 1.5 Å below the slab's highest atom but H, and so in the surface or a hollow of it.", "On the learned potentials, bonds of the slab parted under 84% of the clusters of four that were let down on it. Such structures are many, so a lower one may well have been missed, for the lone adatom too.", "The program questioned the state or energy of the lone adatom in HSE06+D3(BJ) (dispersion_reference_change), the free atom in PBEsol (fractionally_occupied_shell) and the free atom in rev-vdW-DF2 (fractionally_occupied_shell)."]}, "run_times": ["relaxations with a learned potential, and not DFT, 2 runs (63 atoms): 14 to 20 s each on one shared H100.", "search for a cluster's structures on the learned potential PET-MAD-S v1.6.0 (63 atoms): 546 s on 8 vCPUs (Intel Xeon).", "search for a cluster's structures on the learned potential PET-OMat-S v1.0.0 (63 atoms): 386 s on 8 vCPUs (Intel Xeon).", "r²SCAN+rVV10 points of a first look at a cluster, in the DFT code, 4 runs (63 atoms): 11 to 12 s each on one H100.", "r²SCAN+rVV10 points of a first look at a cluster (first steps chosen on PET-OMat-S v1.0.0, corrected to them), in the DFT code, 6 runs (63 atoms): 19 to 30 s each on one H100.", "r²SCAN+rVV10 points of a first look at a cluster (first steps chosen on PET-MAD-S v1.6.0, corrected to them), in the DFT code, 6 runs (63 atoms): 18 to 47 s each on one H100.", "r²SCAN+rVV10 points that relax a cluster (first steps chosen on PET-MAD-S v1.6.0, corrected to them), in the DFT code, 2 runs (63 atoms): 15 to 29 s each on one H100.", "r²SCAN+rVV10 points that relax a cluster, with the search for lower states (first steps chosen on PET-MAD-S v1.6.0, corrected to them), in the DFT code, 2 runs (63 atoms): 30 to 34 s each on one H100.", "search for a cluster's structures at the lone adatom's depth, on the learned potential PET-MAD-S v1.6.0, 2 runs (63 atoms): 173 to 238 s each on 16 vCPUs (AMD EPYC).", "search for a cluster's structures at the lone adatom's depth, on the learned potential PET-OMat-S v1.0.0, 2 runs (63 atoms): 99 to 118 s each on 16 vCPUs (AMD EPYC, Intel Xeon).", "r²SCAN+rVV10 points that relax a cluster (first steps chosen on PET-OMat-S v1.0.0, corrected to them), in the DFT code, 3 runs (63 atoms): 13 to 24 s each on one H100.", "r²SCAN+rVV10 points that relax a cluster, with the search for lower states (first steps chosen on PET-OMat-S v1.0.0, corrected to them), in the DFT code, 2 runs (63 atoms): 24 to 42 s each on one H100.", "PBEsol points that relax a cluster, with the search for lower states (first steps chosen on PET-OMat-S v1.0.0, corrected to them), in the DFT code (63 atoms): 33 s on one H100.", "rev-vdW-DF2 points that relax a cluster, with the search for lower states (first steps chosen on PET-OMat-S v1.0.0, corrected to them), in the DFT code (63 atoms): 29 s on one H100.", "r²SCAN+rVV10 single points of a cluster lifted off its slab, with the search for lower states, in the DFT code (3 atoms): 24 s on one H100."]}